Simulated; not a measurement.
{"material": "amorphous Si₇₉Y₁₁Sr₁₀ oxide", "family": "silicate, aluminate and oxynitride glasses", "design": {"Al": 0, "Mg": 0, "Sr": 10, "La": 0, "Y": 11, "Sc": 0, "Ta": 0, "Ti": 0, "nitrogen": 0}, "nominal_atomic_percent": {"Si": 27.77, "Y": 3.87, "Sr": 3.52, "O": 64.85}, "method": "One small cell of this glass, which a learned potential quenched from the melt. r²SCAN in the DFT code relaxed the atoms without spin, in a cell whose volume the potential had set, and HSE06 was run on the result. A gap lies between a cell's highest filled and lowest empty levels at Γ, so tail and defect states count. The formation energy is from the elements' crystals and O₂ and N₂ molecules, with no correction. The quench is many orders of magnitude faster than any real melt's, and the glass has no hydrogen or pores, so a deposited film may be denser or lighter. This composition may crystallise or unmix when it is really melted.", "check_against_measurements": "None of these values has been checked against measurements.", "atoms_in_the_cell": {"O": 52, "Si": 23, "Sr": 3, "Y": 2}, "shows_crystalline_order": false, "formation_energy_ev_per_atom": -3.024, "r2scan_gap_ev": 4.339, "hse06_gap_ev": 5.371, "relaxation": {"converged": true, "steps": 11, "energy_change_ev": -0.157, "largest_force_left_ev_per_angstrom": 0.041}, "structure_from_the_learned_potential": {"cubic_cell_side_angstrom": 10.628, "positions_angstrom": {"O": [[8.365, 0.323, 2.257], [6.523, 4.78, 1.126], [8.243, 2.76, 1.203], [1.223, 10.466, 10.426], [4.778, 1.293, 3.112], [2.072, 9.46, 6.425], [6.478, 5.319, 5.399], [7.254, 9.4, 6.538], [9.82, 8.763, 2.833], [7.081, 0.973, 7.846], [8.686, 0.971, 5.645], [9.046, 5.22, 1.867], [6.788, 0.73, 0.081], [6.194, 0.724, 5.263], [0.448, 1.94, 1.252], [3.479, 0.378, 8.077], [5.215, 3.053, 4.976], [5.852, 7.251, 6.834], [4.632, 3.08, 8.767], [4.245, 6.039, 0.968], [7.199, 7.37, 9.512], [4.985, 4.984, 3.233], [6.734, 5.134, 8.027], [3.554, 0.912, 5.433], [0.055, 4.145, 8.014], [0.175, 10.353, 4.975], [2.414, 3.14, 7.324], [4.308, 3.26, 1.361], [9.776, 9.086, 8.444], [0.327, 6.692, 8.654], [0.726, 2.023, 9.183], [0.677, 6.81, 1.888], [7.354, 3.863, 3.435], [0.28, 1.923, 6.55], [2.381, 2.252, 2.949], [1.738, 9.315, 1.956], [2.746, 5.054, 9.039], [0.708, 4.215, 2.567], [1.337, 8.122, 4.156], [4.583, 9.341, 6.31], [8.865, 5.243, 9.511], [8.668, 6.806, 7.428], [9.322, 0.815, 10.407], [0.464, 5.028, 0.064], [10.523, 2.086, 3.923], [5.763, 9.365, 8.71], [3.561, 8.966, 0.113], [8.223, 8.925, 0.669], [3.374, 0.805, 0.939], [4.306, 4.977, 6.922], [10.509, 7.953, 6.188], [7.211, 8.55, 3.034]], "Si": [[7.808, 4.148, 1.884], [4.896, 1.48, 4.725], [0.903, 9.008, 5.447], [8.369, 9.287, 2.214], [0.024, 5.315, 1.622], [0.92, 2.781, 7.758], [10.245, 1.212, 5.275], [4.933, 4.767, 1.6], [3.551, 4.059, 8.114], [5.794, 8.83, 7.207], [7.338, 0.468, 6.352], [0.821, 2.593, 2.692], [5.995, 4.257, 4.257], [10.03, 7.703, 7.732], [10.45, 5.201, 9.19], [0.307, 1.163, 10.46], [3.381, 10.405, 6.62], [0.726, 8.271, 2.667], [7.795, 6.154, 8.714], [5.751, 5.624, 6.856], [3.705, 1.93, 2.082], [8.11, 1.178, 0.892], [2.522, 10.02, 0.682]], "Sr": [[5.796, 7.959, 0.787], [2.41, 6.847, 10.323], [8.006, 7.482, 5.015]], "Y": [[5.158, 1.104, 9.176], [7.947, 9.696, 9.319]]}}, "structure_relaxed_by_dft": {"cubic_cell_side_angstrom": 10.628, "positions_angstrom": {"O": [[8.399, 0.277, 2.275], [6.487, 4.63, 1.113], [8.321, 2.728, 1.337], [1.261, 10.455, 10.378], [4.815, 1.426, 3.103], [2.126, 9.491, 6.451], [6.311, 5.421, 5.346], [7.277, 9.416, 6.538], [9.782, 8.697, 2.898], [7.089, 1.031, 7.773], [8.719, 0.94, 5.605], [8.962, 5.249, 1.882], [6.849, 0.762, 0.096], [6.227, 0.717, 5.183], [0.527, 1.908, 1.248], [3.558, 0.48, 8.055], [5.237, 3.066, 5.086], [5.859, 7.297, 6.891], [4.636, 3.18, 8.806], [4.284, 5.999, 0.902], [7.223, 7.367, 9.45], [4.891, 4.842, 3.172], [6.74, 5.143, 7.952], [3.584, 0.92, 5.408], [0.063, 4.136, 7.997], [0.226, 10.341, 4.972], [2.435, 3.142, 7.32], [4.199, 3.22, 1.243], [9.8, 9.092, 8.417], [0.321, 6.698, 8.674], [0.758, 2.024, 9.173], [0.619, 6.753, 1.965], [7.321, 3.924, 3.494], [0.305, 1.908, 6.542], [2.38, 2.316, 2.998], [1.665, 9.198, 1.867], [2.624, 5.011, 9.105], [0.606, 4.184, 2.571], [1.39, 8.146, 4.158], [4.629, 9.397, 6.328], [8.861, 5.233, 9.452], [8.711, 6.804, 7.378], [9.366, 0.812, 10.438], [0.389, 5.024, 0.084], [10.52, 2.051, 3.907], [5.812, 9.428, 8.737], [3.553, 8.937, 0.104], [8.251, 8.885, 0.672], [3.317, 0.727, 1.076], [4.23, 5.096, 7.017], [10.602, 7.945, 6.206], [7.18, 8.534, 3.024]], "Si": [[7.777, 4.115, 1.934], [4.92, 1.511, 4.72], [0.971, 9.007, 5.469], [8.362, 9.251, 2.218], [10.567, 5.296, 1.626], [0.938, 2.783, 7.748], [10.273, 1.189, 5.267], [4.887, 4.689, 1.531], [3.495, 4.1, 8.159], [5.823, 8.875, 7.241], [7.352, 0.471, 6.303], [0.817, 2.58, 2.692], [5.919, 4.266, 4.263], [10.056, 7.706, 7.724], [10.458, 5.195, 9.174], [0.349, 1.153, 10.445], [3.43, 10.455, 6.632], [0.693, 8.233, 2.7], [7.806, 6.152, 8.641], [5.687, 5.681, 6.858], [3.666, 1.941, 2.09], [8.16, 1.166, 0.932], [2.511, 9.974, 0.676]], "Sr": [[5.792, 7.949, 0.726], [2.368, 6.822, 10.396], [7.953, 7.497, 4.994]], "Y": [[5.271, 1.222, 9.114], [7.987, 9.695, 9.336]]}}, "run_times": ["a learned potential's quench at 7 K/ps in LAMMPS, 4 melts to a run, 4 runs (399 to 401 atoms): 3,654 to 3,725 s each on 4 vCPUs (AMD EPYC).", "a learned potential's quench of 6 small cells in LAMMPS (82 atoms): 203 s on 4 vCPUs (AMD EPYC).", "r²SCAN relaxation, 6 runs (80 to 82 atoms): 26 to 73 s each on 16 vCPUs (AMD EPYC).", "r²SCAN single point, 6 runs (80 to 82 atoms): 9 to 19 s each on 16 vCPUs (AMD EPYC, Intel Xeon).", "HSE06 single point, 6 runs (80 to 82 atoms): 19 to 25 s each on 16 vCPUs (AMD EPYC)."]}